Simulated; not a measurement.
{"formula": "NaSr3RhO6", "space_group": "R-3c", "property": "phonon spectrum", "method": {"name": "harmonic phonons by finite displacements in r²SCAN", "program": "The DFT code for the forces and phonopy 4.13 for the interpolation, with our own scripts for the force constants and sums", "known_error": "In our tests on crystals that r²SCAN makes magnetic metals, the highest optical frequency at Γ, without any longitudinal shift, was typically 4% from the measured one and at worst 19% (12 crystals), but it gave a stable ferromagnet (hcp Co) a large imaginary mode in two programs."}, "notes": ["The force constants are from frozen waves at 6 distinct wavevectors, on a superlattice that is at least 13 Å across.", "Its magnetic state has less symmetry than its space group, as has any distortion that comes with it, which can split modes, and where it makes two kinds of one named point, the softer is listed.", "The electrons are smeared by 0.15 eV, which weakens any anomaly that comes from the Fermi surface.", "The sums over the modes are given whether or not the crystal survives to each temperature, and leave out anharmonicity, thermal expansion, the electrons' part and the spins' part.", "The k-points can move a metal's low modes far: in our tests a denser mesh raised one by half in one metal, and made a large imaginary one real in another.", "The spectrum is that of this magnetic state, and weak moments that the real metal lacks could hide an instability.", "An instability that the Fermi surface causes between the calculated wavevectors could be missed, as could a weak one to a uniform strain.", "The Debye temperature is that of a Debye spectrum with the same mean frequency, and can lie far from the usual one, which rests on the sound waves.", "The dispersion's lines are in the reciprocal axes of the conventional cell, and run from Γ up to the wave that doubles the primitive cell. A point with * is interpolated, which is least sure for the lowest branches, and can make a real mode imaginary. The moments make some equivalent directions unlike. Each line is only one of those, and its indices don't say which.", "Wavevectors q are in the reciprocal axes of the conventional cell.", "The remaining notes are on the crystal's structure and ground state.", "Without a U, r²SCAN can turn an insulating oxide or halide with moments into a metal.", "r²SCAN can give a metal moments that are too large, or that the real one lacks, and can choose the wrong order."], "caution": "Some of these results are doubtful; see the notes after them.", "values": {"has_imaginary_modes": false, "highest_frequency_cm-1": 621, "optical_frequencies_at_gamma_cm-1": [110, 111, 114, 116, 119, 121, 125, 128, 128, 136, 139, 142, 162, 164, 166, 168, 177, 179, 183, 187, 195, 197, 200, 201, 213, 216, 227, 244, 247, 262, 266, 268, 275, 301, 309, 324, 325, 340, 342, 353, 355, 360, 373, 377, 385, 389, 396, 398, 405, 409, 425, 444, 469, 470, 481, 481, 494, 523, 530, 543, 545, 552, 616], "frequencies_at_zone_boundary_cm-1": {"q = (1/2, 0, 1/2)": [74, 74, 80, 80, 109, 109, 116, 116, 126, 126, 131, 131, 140, 140, 148, 148, 149, 149, 169, 169, 192, 192, 193, 193, 194, 194, 207, 207, 213, 213, 251, 251, 257, 257, 288, 288, 296, 296, 325, 325, 338, 338, 363, 363, 367, 367, 375, 375, 394, 394, 399, 399, 420, 420, 441, 441, 481, 481, 490, 490, 519, 519, 540, 540, 613, 613], "q = (0, 1/2, 1)": [84, 91, 95, 100, 104, 108, 109, 109, 117, 120, 128, 135, 140, 142, 148, 150, 155, 162, 170, 178, 181, 187, 193, 194, 197, 200, 201, 203, 211, 213, 229, 241, 260, 269, 278, 288, 302, 311, 322, 334, 341, 345, 349, 357, 359, 371, 381, 385, 385, 391, 398, 402, 408, 409, 421, 434, 476, 478, 488, 510, 527, 537, 548, 553, 603, 620], "q = (0, 0, 3/2)": [98, 98, 107, 107, 107, 107, 118, 118, 123, 123, 133, 133, 136, 136, 145, 145, 150, 150, 182, 182, 189, 189, 190, 190, 196, 196, 200, 200, 201, 201, 246, 246, 255, 255, 291, 291, 309, 309, 329, 329, 336, 336, 349, 349, 366, 366, 373, 373, 383, 383, 396, 396, 416, 416, 420, 420, 460, 460, 523, 523, 549, 549, 565, 565, 594, 594]}, "dispersion_cm-1": {"(ζ, 0, 0)": {"ζ = 0": [0, 0, 0, 110, 111, 114, 116, 119, 121, 125, 128, 128, 136, 139, 142, 162, 164, 166, 168, 177, 179, 183, 187, 195, 197, 200, 201, 213, 216, 227, 244, 247, 262, 266, 268, 275, 301, 309, 324, 325, 340, 342, 353, 355, 360, 373, 377, 385, 389, 396, 397, 405, 409, 425, 444, 469, 470, 481, 481, 494, 523, 530, 543, 545, 552, 616], "ζ = 3/4*": [83, 87, 87, 97, 106, 112, 115, 116, 123, 123, 128, 131, 138, 139, 148, 149, 151, 155, 163, 189, 189, 192, 193, 194, 195, 197, 202, 205, 211, 213, 231, 240, 266, 269, 269, 293, 301, 312, 324, 328, 342, 345, 353, 354, 364, 366, 376, 379, 382, 392, 398, 406, 408, 413, 420, 429, 473, 476, 501, 516, 529, 531, 550, 556, 599, 615], "ζ = 3/2": [85, 91, 94, 102, 103, 105, 110, 112, 120, 120, 128, 135, 141, 142, 146, 146, 157, 161, 172, 178, 182, 184, 192, 194, 196, 199, 200, 206, 208, 208, 233, 237, 254, 271, 281, 299, 302, 304, 324, 335, 337, 344, 350, 351, 359, 371, 379, 385, 389, 394, 404, 406, 408, 410, 420, 453, 457, 484, 492, 513, 513, 540, 560, 569, 579, 607]}, "(ζ, ζ, 0)": {"ζ = 0": [0, 0, 0, 110, 111, 114, 116, 119, 121, 125, 128, 128, 136, 139, 142, 162, 164, 166, 168, 177, 179, 183, 187, 195, 197, 200, 201, 213, 216, 227, 244, 247, 262, 266, 268, 275, 301, 309, 324, 325, 340, 342, 353, 355, 360, 373, 377, 385, 389, 396, 397, 405, 409, 425, 444, 469, 470, 481, 481, 494, 523, 530, 543, 545, 552, 616], "ζ = 1/3*": [68, 73, 95, 100, 104, 108, 116, 118, 121, 122, 130, 135, 137, 139, 144, 145, 156, 158, 165, 180, 187, 189, 191, 195, 196, 199, 203, 208, 213, 215, 232, 243, 260, 268, 274, 295, 300, 304, 321, 332, 337, 347, 351, 358, 364, 370, 376, 383, 391, 396, 397, 403, 406, 412, 426, 439, 474, 483, 485, 513, 519, 532, 544, 550, 594, 621], "ζ = 1/2": [84, 91, 95, 100, 104, 108, 109, 109, 117, 120, 128, 135, 140, 142, 148, 150, 155, 162, 170, 178, 181, 187, 193, 194, 197, 200, 201, 203, 211, 213, 229, 241, 260, 269, 278, 288, 302, 311, 322, 334, 341, 345, 349, 357, 359, 371, 381, 385, 385, 391, 398, 402, 408, 409, 421, 434, 476, 478, 488, 510, 527, 537, 548, 553, 603, 620]}, "(0, 0, ζ)": {"ζ = 0": [0, 0, 0, 110, 111, 114, 116, 119, 121, 125, 128, 128, 136, 139, 142, 162, 164, 166, 168, 177, 179, 183, 187, 195, 197, 200, 201, 213, 216, 227, 244, 247, 262, 266, 268, 275, 301, 309, 324, 325, 340, 342, 353, 355, 360, 373, 377, 385, 389, 396, 397, 405, 409, 425, 444, 469, 470, 481, 481, 494, 523, 530, 543, 545, 552, 616], "ζ = 3/4*": [68, 69, 98, 105, 106, 107, 112, 112, 114, 123, 123, 134, 137, 143, 144, 155, 156, 159, 178, 181, 182, 187, 190, 192, 194, 196, 198, 207, 212, 217, 238, 243, 263, 268, 276, 290, 299, 314, 327, 330, 336, 340, 349, 357, 358, 367, 377, 387, 387, 393, 398, 400, 417, 419, 429, 432, 469, 483, 503, 504, 525, 526, 537, 577, 592, 604], "ζ = 3/2": [98, 98, 107, 107, 107, 107, 118, 118, 123, 123, 133, 133, 136, 136, 145, 145, 150, 150, 182, 182, 189, 189, 190, 190, 196, 196, 200, 200, 201, 201, 246, 246, 255, 255, 291, 291, 309, 309, 329, 329, 336, 336, 349, 349, 366, 366, 373, 373, 383, 383, 396, 396, 416, 416, 420, 420, 460, 460, 523, 523, 549, 549, 565, 565, 594, 594]}}, "density_of_states": {"bin_width_cm-1": 40, "percent_of_modes": [0, 2, 10, 14, 13, 7, 6, 5, 9, 11, 6, 3, 4, 5, 2, 2]}, "mean_frequency_cm-1": 285, "mean_frequency_by_element_cm-1": {"Na": 230, "Sr": 140, "Rh": 261, "O": 371}, "debye_temperature_of_the_mean_frequency_K": 547, "widest_gap_cm-1": 0, "zero_point_energy_meV_per_atom": 53.0, "vibrational_free_energy_meV_per_atom": {"50 K": 53, "100 K": 51, "200 K": 40, "298 K": 20, "600 K": -78, "1000 K": -267}, "vibrational_entropy_J_per_K_mol_atoms": {"50 K": 1.3, "100 K": 5.8, "200 K": 15.2, "298 K": 23.0, "600 K": 38.8, "1000 K": 51.1}, "isochoric_heat_capacity_J_per_K_mol_atoms": {"50 K": 3.5, "100 K": 9.8, "200 K": 17.5, "298 K": 20.9, "600 K": 23.8, "1000 K": 24.5}, "isochoric_specific_heat_at_298_K_J_per_g_K": 0.474, "mean_on_site_force_constant_N_per_m": {"Na": 78, "Sr": 113, "Rh": 559, "O": 143}, "rms_displacement_along_one_axis_at_298_K_Å": {"Na": 0.095, "Sr": 0.078, "Rh": 0.059, "O": 0.084}, "rms_displacement_along_one_axis_at_0_K_Å": {"Na": 0.059, "Sr": 0.039, "Rh": 0.03, "O": 0.058}, "rms_displacement_by_axis_at_298_K_Å": {"Na": {"c": 0.079, "perpendicular to c": 0.102}, "Sr": {"c": 0.078, "perpendicular to c": 0.078}, "Rh": {"c": 0.058, "perpendicular to c": 0.059}, "O": {"c": 0.081, "perpendicular to c": 0.086}}}, "structure": {"cell": {"a": 9.604, "c": 11.505}, "sites": [["Na", "6a", 0, 0, 0.25], ["Sr", "18e", 0.36, 0, 0.25], ["Rh", "6b", 0, 0, 0], ["O", "36f", 0.0229, 0.1784, 0.4]], "relaxed_in": "r²SCAN", "starting_structure": "a guess, made by putting other elements into another crystal's structure, and relaxing or resizing it with learned potentials"}, "ground_state": {"method": "r²SCAN", "program": "dft", "energy_above_hull_meV_per_atom": 0, "magnetic_order": "ferromagnetic", "kind_of_order_is_decided_in_this_method": false}, "notes_on_the_results": {"notes": ["The zone's boundary is listed only where a wave doubles the cell. The softest mode there has 63% of its kinetic energy on Sr, 17% on Rh and 16% on O, and moves the atoms mostly perpendicular to c.", "The spectrum has no gap wider than 6 cm⁻¹.", "It's calculated as a metal, without LO–TO splitting, so if the real crystal has a gap, the top of each band of modes may be too low.", "The forces are those of its calculated ferromagnetic order at 0 K.", "The remaining notes are on the crystal's structure and ground state.", "The magnetic order is undecided, since the lowest states are too close to rank with confidence.", "A distortion to a lower symmetry strains the crystal by up to 0.8% and shifts atoms by up to 0.04 Å, which is averaged out in the structure that is given.", "The ground state leaves out spin–orbit coupling, which is strong on Rh, and can change or remove the moments, and with them the order and any gap."]}, "run_times": {"this_property": ["r²SCAN single point, 161 runs (spin-polarised): from 29 s (22 atoms, 128 k-points) to 4.6 min (44 atoms, 64 k-points) on 16 vCPUs, summing to 5.1 h.", "phonopy, phonon spectrum and thermal properties from given force constants (22 atoms): 3 s on 4 vCPUs (AMD EPYC).", "phonopy, phonon density of states from given force constants (22 atoms): 2 s on 4 vCPUs (AMD EPYC).", "phonopy, phonon dispersion from given force constants (22 atoms): 2 s on 4 vCPUs (AMD EPYC).", "Together these used 82 vCPU-hours."]}}